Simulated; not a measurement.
{"property": "local vibrational modes of a defect", "host": "monoclinic ZrO₂", "formula": "ZrO2", "defect": "La on a site of Zr paired with N on a site of O", "symbol": "La_Zr–N_O", "charge": "0", "space_group_of_the_host": "P2_1/c", "series": ["Local modes of N on a site of O paired with another defect, in monoclinic ZrO₂", "Local modes of La_Zr–N_O in monoclinic ZrO₂, by charge", "Local modes of La_Zr–N_O(0) across hosts"], "method": "Every value is calculated by DFT, and not measured, in the plane-wave PAW program VASP 6.6.1, and is in the meta-GGA r²SCAN unless it's under another method's name. The cell has 72 sites, on the lattice of r²SCAN in our DFT code, with one mean-value k-point, a cutoff of 500 eV and the PAW files La_GW, N_GW_new, O_GW_new and Zr_sv_GW. Each run began with a rough one in PBEsol. The form and spin that it starts from were the lowest at this charge in HSE06, in a search of many sites, shapes and spins in our DFT code, on an earlier build, in which this charge is stable for some Fermi levels. That leaves out states whose carrier spreads into the host's bands. Such a search misses a lower form in about 4% of cases. r²SCAN relaxed that start, and moved the light atom (N#1) by ±0.02 Å along three axes. The other force constants began as the perfect supercell's in r²SCAN, with guessed springs for new bonds. Those that a local mode needs were then calculated, by further moves along it, until at least 95% of it lay along calculated moves. That analysis is by our own code. To compare methods, the screened hybrid HSE06 and the GGAs PBEsol and RPBE were each set to relax the defect in that cell, and to move it there along the highest of those modes, up to three (only the highest of a degenerate set), allowing for a small change in their shape. All keep that one lattice. Each method's own would change its values. There is no dispersion term, spin–orbit coupling, temperature or zero-point expansion of the lattice.", "lab_check": "For modes of heavier atoms, r²SCAN passed a check against 45 measured lines in semiconductors, with none in an oxide. It found no mode for one. Its harmonic values of the rest were 2.0% off on average and 9% at worst, and its changes between defects in one host were 8% off, with the right sign in 269 of the 270 that were over 3%. HSE06 was about 2% off, and PBEsol and RPBE 3 to 4% too low. Over both H and heavier atoms, 45 isotope shifts were 4.6% off. Most of the measured lines were read in abstracts, reviews and tables, and no mode in a gap of the host's bands was among them.", "known_error": "In 95 defects in oxides, nitrides and other crystals with wide gaps, a cell of about twice this size changed local modes by 0.5% on average and 2.6% at most, but for one that relaxed otherwise. A 2×2×2 k-mesh changed those of about 120 defects by 0.2% on average and 3% at most. Harder PAW files at 950 eV changed 115 defects' modes by 0.5% on average and 7% at most. Moving every atom changed three defects' by at most 0.2%. A mode near a band's edge can count as local in one cell and not in another, and one can be missed if it's weakly localised, above all in a gap, or if it lies mostly on a displaced neighbour. Under 1,000 cm⁻¹ HSE06's values, which come from its forces, are now and then rough. ", "definitions": "A local mode here lies outside the perfect crystal's phonon bands (over 1% above their top, or in a gap and 2.5% clear of them), and has at least 30% of its kinetic energy on the light atoms and their neighbours. The defect's other atoms may have modes of their own, which are given apart, and only where they were calculated and lie over 2% above the bands. The point group is that of the atoms within about 3 Å of the defect, to 0.05 Å. Modes that it makes degenerate are given as one, at their mean, since the cell's shape and its k-points can split them, and can lower the point group too. Wavenumbers are harmonic unless they're called anharmonic, and are for each element's commonest isotope. Whether a mode shows in infrared absorption or Raman scattering isn't calculated. A light atom's force constants and own wavenumbers are with every other atom held, along its three principal axes, and aren't lines of a spectrum. Its quartiles are those of the wavenumbers among which its kinetic energy along that axis is shared once all atoms move. Inside the host's bands these are rough, since they rest mostly on the perfect crystal's force constants, and are no sharp lines. A small v is a vacancy.", "structure_in_r²SCAN": {"shape": "One La lies on a 7-fold site of Zr, with 6 O at 2.24 to 2.44 Å and 1 N at 2.47 Å. One N lies 0.68 Å from a 4-fold site of O, with 1 O at 1.51 Å, 3 Zr at 2.10 to 2.36 Å and 1 La at 2.47 Å. Those two atoms are 2.47 Å apart.", "point_group": "C1", "atoms_Å": {"N#1": "0.000 0.000 0.000", "O#2": "1.250 0.458 0.717", "Zr#3": "1.062 1.114 -1.435", "Zr#4": "0.520 -1.407 1.544", "Zr#5": "-1.613 1.428 0.961", "La#6": "-1.269 -1.468 -1.536"}, "largest_force_left_eV/Å": 0.009}, "electrons_in_r²SCAN": {"net_spin_μB": 0, "least_gap_within_one_spin_at_the_k_point_eV": 3.66, "energies_of_other_net_spins_above_it_unrelaxed_eV": {"2 μB": 3.27}}, "top_of_the_host's_phonon_bands_in_r²SCAN": "806 cm⁻¹, from the force constants of a perfect cell of 144 sites. Those lack the long-range field of the longest longitudinal optical waves, which may lie higher, or in a gap. Without that field a gap among the optical bands can also close, and a mode in it then isn't listed.", "local_modes": [{"r²SCAN_wavenumber_cm⁻¹": 830, "degeneracy": 1, "lies": "3% above the host's phonon bands, but so near them that the longest longitudinal optical waves, which the cell lacks, may reach it", "motion": "It mainly stretches O#2–N#1.", "shares_of_its_kinetic_energy": {"N#1": 0.52, "O#2": 0.43}, "moves_for_a_longest_of_1": {"N#1": "-0.83 -0.35 -0.44", "O#2": "0.69 0.34 0.39"}, "changes_of_bonds_with_those_moves": {"N#1–O#2": 1.85, "N#1–Zr#3": 0.31, "N#1–Zr#4": 0.29, "N#1–Zr#5": -0.18, "N#1–La#6": -0.92}, "isotopes_in_r²SCAN": [{"change": "¹⁵N in place of ¹⁴N at N#1", "wavenumber_cm⁻¹": 816, "shift_cm⁻¹": -14.2}, {"change": "¹⁸O in place of ¹⁶O at O#2", "no_value": "It then mixes with other modes, or no longer counts as local."}], "by_method_cm⁻¹": {"r²SCAN": 830, "HSE06": 895, "PBEsol": 841, "RPBE": 809}, "methods'_range_as_%_of_their_mean": 10.2}], "light_atoms_in_r²SCAN": [{"atom": "N#1", "neighbours_Å": {"O#2": 1.512, "Zr#3": 2.105, "Zr#4": 2.153, "Zr#5": 2.359, "La#6": 2.475}, "principal_axes": [{"axis": "-0.43 -0.68 0.60", "force_constant_eV/Å²": 23.4, "own_wavenumber_cm⁻¹": 674, "quartiles_cm⁻¹": [610, 720, 750]}, {"axis": "0.71 0.16 0.69", "force_constant_eV/Å²": 21.5, "own_wavenumber_cm⁻¹": 646, "quartiles_cm⁻¹": [310, 750, 830]}, {"axis": "-0.56 0.72 0.41", "force_constant_eV/Å²": 9.86, "own_wavenumber_cm⁻¹": 438, "quartiles_cm⁻¹": [380, 430, 480]}]}], "bonds_by_method_Å": {"N#1–O#2": {"r²SCAN": 1.512, "HSE06": 1.487, "PBEsol": 1.495, "RPBE": 1.519}}, "host_crystal": {"primitive_cell_Å": ["5.1534 0.0000 -0.0098", "0.0000 5.2249 0.0000", "-0.8617 0.0000 5.2606"], "supercell_matrices": {"72 sites": [[-1, 1, 1], [-1, -1, 1], [1, 0, 2]]}}, "run_times": ["r²SCAN relaxation, force constants and local modes, in VASP, in the small cell (72 atoms): 2,082 s on 16 vCPUs (AMD EPYC).", "HSE06 relaxation and displacements, in VASP, in the small cell (72 atoms): 4,218 s on 32 vCPUs (Intel Xeon).", "PBEsol relaxation and displacements, in VASP, in the small cell (72 atoms): 846 s on 16 vCPUs (AMD EPYC).", "RPBE relaxation and displacements, in VASP, in the small cell (72 atoms): 494 s on 16 vCPUs (AMD EPYC).", "r²SCAN single point at another spin, in VASP, in the small cell (72 atoms): 266 s on 16 vCPUs (AMD EPYC)."]}